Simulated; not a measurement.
{"series": "W clusters on bare CoSi₂(111), ending in a Si–Co–Si trilayer", "what_changes": "the number of atoms", "about": "These values are gathered from the members' own records, and the series may have further members that aren't given here. A pair of members is compared in the methods that have both. The methods disagree on it if two put it in opposite orders, each by more than any stated margin, and it's otherwise too close to tell if one is within that margin. Signs are counted likewise. A percentage is null where the mean size is within the margin. Agreement between methods doesn't show that they're right.", "quantities": [{"quantity": "binding of the last atom, against a lone adatom, in eV", "methods_and_checks": ["Slab DFT in our DFT code, on the lowest flat and heaped clusters that a search with learned potentials and DFT found. Each semilocal method relaxed those, and any hybrid's or VASP's values are single points. A positive binding is a gain. One that breaks or much stretches a bond of the slab counts as reacted, and is used only where no other was found, or where most clusters react. A cluster is heaped if an atom sits on top of others, or stands over 1.2 Å above one and clearly further from the slab, so an upright one counts. Any other is called flat, and can be tilted, puckered or even three-dimensional. Either may be a saddle. This method missed our own marks against measurements. In r²SCAN+rVV10, dimers' binding on metals had a median error of 47% (0.09 eV; always guessing the measured median gives 34%), too strong in 6 of 14, with the right sign in 10 of 11 changes over 0.1 eV. Lone atoms' binding, nearly all on metals, had a median error of 26% (0.53 eV; always guessing the measured median gives 15%), too strong in 21 of 26, with the right sign in 48 of 62 changes over 0.1 eV. Whether the flat cluster of six is the lower gave the observed wetting in 50 of 59 pairs, and wrongly said 'wets' in 9 and 'does not wet' in 0, while guessing that metals alone are wetted gets 50. No nitride, silica or passivated face was among these. The search can miss a form's lowest cluster, and the slab, its mesh or a sheet's cell can be too small. A search of twice the effort from another seed, on 25 random pairs whose surface mostly stays intact, ended over 0.1 eV lower for 8 of 129 structures and as much higher for 1 (by at most 1.2 eV, or 11% of that one's binding against free atoms). It found 6 forms that the first hadn't, and missed 3. With a denser mesh (and a metal one layer thicker) or a wider sheet, the binding per atom of 12 clusters of four against free atoms moved by at most 0.09 eV (2%). Heaped less flat moved by at most 0.11 eV (10% of its mean size), but for one case whose new search missed the lowest heap, by 2.0 eV."], "members": [{"member": "2 atoms", "note": "Its flat form's atoms differ in height by 0.8 Å, so that form isn't a level layer. A reacted structure lies 1.5 eV lower in r²SCAN+rVV10. Its own record lists doubts.", "r²SCAN+rVV10": -2.35}, {"member": "3 atoms", "note": "A reacted structure lies 1.7 eV lower in r²SCAN+rVV10. Its own record lists doubts.", "r²SCAN+rVV10": -0.47}, {"member": "4 atoms", "note": "Its flat form's atoms differ in height by 1.0 Å, so that form isn't a level layer. Its own record lists doubts.", "r²SCAN+rVV10": -0.11, "RPBE": 0.19}, {"member": "5 atoms", "note": "Its own record lists doubts.", "r²SCAN+rVV10": -1.28, "RPBE": -0.86}, {"member": "6 atoms", "note": "Its flat form's atoms differ in height by 1.0 Å, so that form isn't a level layer. A reacted structure lies 0.7 eV lower in r²SCAN+rVV10. Its own record lists doubts.", "r²SCAN+rVV10": -1.12, "RPBE": -0.76}], "agreement": {"margin": 0.05, "RPBE against r²SCAN+rVV10": {"on_each_member's_sign": {"agree": 2, "disagree": 1}, "on_each_pair's_order": {"agree": 3, "disagree": 0}, "mean_difference": 0.36, "mean_absolute_difference_as_percent_of_the_mean_size": 43.0, "mean_absolute_difference_in_changes_between_members_as_percent_of_their_mean_size": 10.3}}}, {"quantity": "energy per atom over the bulk metal, in eV", "methods_and_checks": ["Slab DFT in our DFT code, on the lowest flat and heaped clusters that a search with learned potentials and DFT found. Each semilocal method relaxed those, and any hybrid's or VASP's values are single points. A positive binding is a gain. One that breaks or much stretches a bond of the slab counts as reacted, and is used only where no other was found, or where most clusters react. A cluster is heaped if an atom sits on top of others, or stands over 1.2 Å above one and clearly further from the slab, so an upright one counts. Any other is called flat, and can be tilted, puckered or even three-dimensional. Either may be a saddle. This method missed our own marks against measurements. In r²SCAN+rVV10, dimers' binding on metals had a median error of 47% (0.09 eV; always guessing the measured median gives 34%), too strong in 6 of 14, with the right sign in 10 of 11 changes over 0.1 eV. Lone atoms' binding, nearly all on metals, had a median error of 26% (0.53 eV; always guessing the measured median gives 15%), too strong in 21 of 26, with the right sign in 48 of 62 changes over 0.1 eV. Whether the flat cluster of six is the lower gave the observed wetting in 50 of 59 pairs, and wrongly said 'wets' in 9 and 'does not wet' in 0, while guessing that metals alone are wetted gets 50. No nitride, silica or passivated face was among these. The search can miss a form's lowest cluster, and the slab, its mesh or a sheet's cell can be too small. A search of twice the effort from another seed, on 25 random pairs whose surface mostly stays intact, ended over 0.1 eV lower for 8 of 129 structures and as much higher for 1 (by at most 1.2 eV, or 11% of that one's binding against free atoms). It found 6 forms that the first hadn't, and missed 3. With a denser mesh (and a metal one layer thicker) or a wider sheet, the binding per atom of 12 clusters of four against free atoms moved by at most 0.09 eV (2%). Heaped less flat moved by at most 0.11 eV (10% of its mean size), but for one case whose new search missed the lowest heap, by 2.0 eV."], "members": [{"member": "2 atoms", "note": "Its flat form's atoms differ in height by 0.8 Å, so that form isn't a level layer. A reacted structure lies 1.5 eV lower in r²SCAN+rVV10. Its own record lists doubts.", "r²SCAN+rVV10": 1.79}, {"member": "3 atoms", "note": "A reacted structure lies 1.7 eV lower in r²SCAN+rVV10. Its own record lists doubts.", "r²SCAN+rVV10": 1.56, "RPBE": 1.52}, {"member": "4 atoms", "note": "Its flat form's atoms differ in height by 1.0 Å, so that form isn't a level layer. Its own record lists doubts.", "r²SCAN+rVV10": 1.35, "RPBE": 1.29}, {"member": "5 atoms", "note": "Its own record lists doubts.", "r²SCAN+rVV10": 1.46, "RPBE": 1.36}, {"member": "6 atoms", "note": "Its flat form's atoms differ in height by 1.0 Å, so that form isn't a level layer. A reacted structure lies 0.7 eV lower in r²SCAN+rVV10. Its own record lists doubts.", "r²SCAN+rVV10": 1.51, "RPBE": 1.39}], "agreement": {"margin": 0.04, "RPBE against r²SCAN+rVV10": {"on_each_member's_sign": {"agree": 4, "disagree": 0}, "on_each_pair's_order": {"agree": 5, "disagree": 0, "too_close_to_tell": 1}, "mean_difference": -0.08, "mean_absolute_difference_as_percent_of_the_mean_size": 5.4, "mean_absolute_difference_in_changes_between_members_as_percent_of_their_mean_size": 41.2}}}, {"quantity": "heaped less flat, for the whole cluster (positive if flat is lower), in eV", "methods_and_checks": ["Slab DFT in our DFT code, on the lowest flat and heaped clusters that a search with learned potentials and DFT found. Each semilocal method relaxed those, and any hybrid's or VASP's values are single points. A positive binding is a gain. One that breaks or much stretches a bond of the slab counts as reacted, and is used only where no other was found, or where most clusters react. A cluster is heaped if an atom sits on top of others, or stands over 1.2 Å above one and clearly further from the slab, so an upright one counts. Any other is called flat, and can be tilted, puckered or even three-dimensional. Either may be a saddle. This method missed our own marks against measurements. In r²SCAN+rVV10, dimers' binding on metals had a median error of 47% (0.09 eV; always guessing the measured median gives 34%), too strong in 6 of 14, with the right sign in 10 of 11 changes over 0.1 eV. Lone atoms' binding, nearly all on metals, had a median error of 26% (0.53 eV; always guessing the measured median gives 15%), too strong in 21 of 26, with the right sign in 48 of 62 changes over 0.1 eV. Whether the flat cluster of six is the lower gave the observed wetting in 50 of 59 pairs, and wrongly said 'wets' in 9 and 'does not wet' in 0, while guessing that metals alone are wetted gets 50. No nitride, silica or passivated face was among these. The search can miss a form's lowest cluster, and the slab, its mesh or a sheet's cell can be too small. A search of twice the effort from another seed, on 25 random pairs whose surface mostly stays intact, ended over 0.1 eV lower for 8 of 129 structures and as much higher for 1 (by at most 1.2 eV, or 11% of that one's binding against free atoms). It found 6 forms that the first hadn't, and missed 3. With a denser mesh (and a metal one layer thicker) or a wider sheet, the binding per atom of 12 clusters of four against free atoms moved by at most 0.09 eV (2%). Heaped less flat moved by at most 0.11 eV (10% of its mean size), but for one case whose new search missed the lowest heap, by 2.0 eV."], "members": [{"member": "3 atoms", "note": "A reacted structure lies 1.7 eV lower in r²SCAN+rVV10. Its own record lists doubts.", "r²SCAN+rVV10": 4.63, "RPBE": 3.75}, {"member": "4 atoms", "note": "Its flat form's atoms differ in height by 1.0 Å, so that form isn't a level layer. Its own record lists doubts.", "r²SCAN+rVV10": 0.28, "RPBE": -0.34}, {"member": "5 atoms", "note": "Its own record lists doubts.", "r²SCAN+rVV10": -0.59, "RPBE": -0.61}, {"member": "6 atoms", "note": "Its flat form's atoms differ in height by 1.0 Å, so that form isn't a level layer. A reacted structure lies 0.7 eV lower in r²SCAN+rVV10. Its own record lists doubts.", "r²SCAN+rVV10": -0.08, "RPBE": -0.36}], "agreement": {"margin": 0.05, "RPBE against r²SCAN+rVV10": {"on_each_member's_sign": {"agree": 3, "disagree": 1}, "on_each_pair's_order": {"agree": 5, "disagree": 0, "too_close_to_tell": 1}, "mean_difference": -0.45, "mean_absolute_difference_as_percent_of_the_mean_size": 32.3, "mean_absolute_difference_in_changes_between_members_as_percent_of_their_mean_size": 18.2}}}]}